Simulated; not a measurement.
{"property": "the binding of an adsorbed atom to a step, and its effect on the step's energy", "crystal": "fcc Ag", "terrace": "(111)", "step": "the A step (close-packed, with a square microfacet)", "guest": "Cl", "series": ["Adsorbed atoms at the A step (close-packed, with a square microfacet) on Ag(111), by the guest", "Cl adsorbed at steps, by the surface and its step"], "method": "Plane-wave PAW DFT in VASP 6.6.1, in r²SCAN+rVV10, PBEsol and RPBE, with the datasets Cl and Ag (made for PBE), a cutoff of 400 eV and 0.3 eV of first-order Methfessel–Paxton smearing, from which the energies are extrapolated to none. In rVV10, b is 11.95. PBEsol relaxed the atoms, keeping their symmetry, until no force passed 0.020 eV/Å, with rough real-space projectors and 7 k-points in the whole zone. Each method's energy is a single point on that structure, stretched to the method's own bulk lattice, on 32 k-points in PBEsol and as dense a mesh in the others. The runs have no spin. There is no spin–orbit, zero-point or thermal term. No reconstruction was tried, though some real faces and edges have one. The slab is a (557) vicinal face of 84 atoms, about 5 layers thick with its lowest 42 atoms held, whose terraces are 14.1 Å wide. It has one guest in each 8.6 Å along the steps. The k-mesh is about 1.4 times as dense each way as our usual one. All sites share that cell and k-mesh, and the single points have a dipole correction.", "definitions": "The guest was relaxed from 4 hollow, bridge and top sites in the terrace's middle, and from 7 at the step: the hollows beside its edge or its foot, which is the lower terrace's first bare row, and the edge's bridges and tops. Starts that ended alike are listed once, and one that slid to a repeat of a terrace's site nearer to a step is left out, though it can lie lower. Up to three sites at each place, within 0.15 eV of its lowest, then had each method's single point. No vibrations were calculated, so some sites may be saddles. Sites under the surface, at kinks or in place of a host's atom weren't tried, and may lie lower. The binding is the lowest energy in the terrace's middle less the lowest at the step, so a positive one means that the guest gathers at steps. The ratio of occupancies is the Boltzmann factor of that alone, for dilute guests in equilibrium. The change in the step's energy is for moving one guest from the terraces to each 8.6 Å of step. Distances are PBEsol's, with the edge and the terrace's plane taken at the unrelaxed sites, and neighbours' coordinates are along the step, across it towards the lower terrace, and up from the terrace. A change in the work function is from the clean slab's, is converged only to about 0.04 eV, and is left out where a run's density hadn't settled enough for that.", "known_errors": "This method missed our check against 30 observations of whether a guest gathers at steps, which asked it to beat always guessing steps. The sign of r²SCAN+rVV10's binding was right in 27 of the 29 that it was run on, and PBEsol's and RPBE's in 28 of 30, exactly as many as by that guess. Every wrong sign was that of a binding within about 0.06 eV of zero, and r²SCAN+rVV10's for Fe in Pt compared unlike magnetic states. The test is weak: only two of the observed guests stay on terraces, several were seen as rows and not as single atoms, and it doesn't test the binding's size. Those counts are for our usual k-mesh. On a denser one, r²SCAN+rVV10's binding of S on Cu(100) goes from just under zero to 0.02 eV, which makes that sign wrong too. The cell's size is the largest numerical error that we found. In PBEsol tests of guests on Cu, Mo and Ru, terraces about 1.5 times as wide moved the binding by 0.01 to 0.12 eV, which is 5 to 40% of those over 0.1 eV. From five to seven layers, that of Cu in Mo ranged from 0.30 to 0.35 eV. From five to eight, that of In in Cu fell from 0.13 to 0.09 eV, though on a denser k-mesh only from 0.11 to 0.10. Denser meshes moved four guests' bindings by at most 0.02 eV (17%), but that of S on a thinner slab of Cu(100) from 0.03 to 0.06 eV. For 40 guests on Cu and Ag that we chose for their sensitivity to the mesh, one 1.4 times as dense each way as our usual one moved the bindings by a median of 0.03 eV and by at most 0.05 eV, and those over 0.1 eV by 4 to 30%. On Al, a mesh 1.7 times as dense each way as our usual one moved them by up to 0.05 eV, which took that of Ag from 0.25 to 0.20 eV (20%). Relaxing in each method moved those of In and O on Cu, which have no spin, by under 0.01 eV (5%). In r²SCAN+rVV10 it lowered that of Mo in Cu, whose moment differs between methods, by 0.03 eV (19%). Randomly moved starts found no lower site in four cases.", "binding_to_the_step_eV": {"r²SCAN+rVV10": 0.14, "PBEsol": 0.17, "RPBE": 0.21}, "agreement": "The methods agree on its sign, and their range is 40% of their mean.", "lowest_at_the_step": {"r²SCAN+rVV10": "site 5, or site 6, within 0.05 eV", "PBEsol": "site 5, or site 6, within 0.05 eV", "RPBE": "site 6"}, "check_of_the_k_mesh": "On the relaxations' mesh, which is about 2.1 times as coarse each way, PBEsol's binding changes by +67 meV (40%), and its energies relative to the terrace by up to 68 meV.", "log10_of_the_ratio_of_the_best_step_site's_occupancy_to_the_best_terrace_site's": {"25 °C": {"r²SCAN+rVV10": 2.4, "PBEsol": 2.8, "RPBE": 3.5}, "200 °C": {"r²SCAN+rVV10": 1.5, "PBEsol": 1.8, "RPBE": 2.2}, "400 °C": {"r²SCAN+rVV10": 1.0, "PBEsol": 1.3, "RPBE": 1.6}}, "change_in_the_step's_energy_at_this_coverage_meV_per_ang": {"r²SCAN+rVV10": -16, "PBEsol": -20, "RPBE": -23}, "sites": [{"site": 1, "place": "on the terrace, in an fcc hollow", "nearest_atoms": "3 Ag of the terrace at 2.59 to 2.60 Å", "above_the_terrace's_plane_ang": 1.94, "energy_relative_to_the_lowest_on_the_terrace_eV": {"r²SCAN+rVV10": 0.0, "PBEsol": 0.0, "RPBE": 0.0}, "neighbours_from_the_guest_ang": ["Ag -1.49 -0.85 -1.94", "Ag 1.49 -0.85 -1.94", "Ag 0.00 1.71 -1.95"]}, {"site": 2, "place": "on the terrace, in an hcp hollow", "nearest_atoms": "3 Ag of the terrace at 2.60 Å", "above_the_terrace's_plane_ang": 1.99, "energy_relative_to_the_lowest_on_the_terrace_eV": {"r²SCAN+rVV10": 0.02, "PBEsol": 0.03, "RPBE": 0.02}}, {"site": 3, "place": "on the terrace", "nearest_atoms": "2 Ag of the terrace at 2.52 Å", "above_the_terrace's_plane_ang": 2.02, "energy_relative_to_the_lowest_on_the_terrace_eV": {"r²SCAN+rVV10": 0.08, "PBEsol": 0.09, "RPBE": 0.06}}, {"site": 4, "place": "on the terrace", "nearest_atoms": "1 Ag of the terrace at 2.37 Å", "above_the_terrace's_plane_ang": 2.32, "energy_above_this_place's_lowest_in_the_relaxations_eV": {"PBEsol": 0.42}}, {"site": 5, "place": "at the step, in an hcp hollow", "nearest_atoms": "2 Ag of the edge at 2.52 Å and 1 Ag of the terrace at 2.76 Å", "beyond_the_edge_ang": -0.54, "above_the_edge_ang": 1.87, "energy_relative_to_the_lowest_on_the_terrace_eV": {"r²SCAN+rVV10": -0.14, "PBEsol": -0.17, "RPBE": -0.15}, "change_in_the_work_function_eV": {"PBEsol": 0.34}, "neighbours_from_the_guest_ang": ["Ag -1.51 0.48 -1.97", "Ag 1.51 0.48 -1.97", "Ag 0.00 -2.01 -1.89"]}, {"site": 6, "place": "at the step", "nearest_atoms": "2 Ag of the edge at 2.45 Å", "beyond_the_edge_ang": 0.9, "above_the_edge_ang": 1.62, "energy_relative_to_the_lowest_on_the_terrace_eV": {"r²SCAN+rVV10": -0.12, "PBEsol": -0.16, "RPBE": -0.21}, "change_in_the_work_function_eV": {"PBEsol": 0.49}}, {"site": 7, "place": "at the step, in an fcc hollow", "nearest_atoms": "1 Ag of the edge at 2.56 Å and 2 Ag of the terrace at 2.63 Å", "beyond_the_edge_ang": -1.55, "above_the_edge_ang": 1.91, "energy_relative_to_the_lowest_on_the_terrace_eV": {"r²SCAN+rVV10": -0.03, "PBEsol": -0.04, "RPBE": -0.03}, "change_in_the_work_function_eV": {"PBEsol": 0.27}}, {"site": 8, "place": "at the step, in an hcp hollow", "nearest_atoms": "2 Ag of the terrace at 2.61 Å and 1 Ag of the foot at 2.67 Å", "beyond_the_edge_ang": 3.44, "above_the_edge_ang": -0.3, "energy_above_this_place's_lowest_in_the_relaxations_eV": {"PBEsol": 0.26}}, {"site": 9, "place": "at the step", "nearest_atoms": "1 Ag of the edge at 2.32 Å", "beyond_the_edge_ang": 0.92, "above_the_edge_ang": 1.99, "energy_above_this_place's_lowest_in_the_relaxations_eV": {"PBEsol": 0.48}}], "clean_slab_in_PBEsol": {"work_function_eV": 4.48, "atom_of_the_terrace": {"neighbours_within_3.4_ang": 9, "filled_d_states'_centre_relative_to_the_Fermi_level_eV": -4.16}, "atom_of_the_foot": {"neighbours_within_3.4_ang": 10, "filled_d_states'_centre_relative_to_the_Fermi_level_eV": -4.19}, "atom_of_the_edge": {"neighbours_within_3.4_ang": 7, "filled_d_states'_centre_relative_to_the_Fermi_level_eV": -4.07}}, "bulk_lattices_ang": {"r²SCAN+rVV10": {"a": 4.089}, "PBEsol": {"a": 4.055}, "RPBE": {"a": 4.209}}, "run_times": ["r²SCAN+rVV10 fit of a bulk lattice, in VASP (1 atoms): 97 s on 16 vCPUs (Intel Xeon).", "PBEsol fit of a bulk lattice, in VASP (1 atoms): 34 s on 16 vCPUs (AMD EPYC).", "RPBE fit of a bulk lattice, in VASP (1 atoms): 71 s on 16 vCPUs (AMD EPYC).", "PBEsol relaxation of a slab, in VASP (28 atoms): 370 s on 16 vCPUs (Intel Xeon).", "PBEsol relaxation of a slab, in VASP, 11 runs (85 atoms): 867 to 2,178 s each on 32 vCPUs (AMD EPYC, Intel Xeon).", "PBEsol relaxation of a slab, in VASP, which ended unfinished, 5 runs (85 atoms): 1,991 to 7,160 s each on 32 vCPUs (AMD EPYC, Intel Xeon).", "PBEsol single point of a slab, in VASP, 8 runs (84 to 85 atoms): 1,082 to 1,927 s each on 32 vCPUs (AMD EPYC, Intel Xeon).", "r²SCAN+rVV10 single point of a slab, in VASP, 6 runs (85 atoms): 1,876 to 5,483 s each on 32 vCPUs (AMD EPYC, Intel Xeon).", "RPBE single point of a slab, in VASP, 6 runs (85 atoms): 1,641 to 2,409 s each on 32 vCPUs (AMD EPYC, Intel Xeon)."]}